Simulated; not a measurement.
{"reaction": "RhH(PF3)4 + NH2 → Rh(PF3)4 + NH3", "what": "Abstraction in the gas: NH2 takes H from Rh.", "about": "One reaction of two uncharged molecules in the gas. The first is a precursor for atomic layer or chemical vapour deposition, a fragment of one or the product of its earlier exchanges, and the other a co-reactant, etchant, by-product or radical that it may meet. Such reactions run where doses overlap, and are only analogues of those on a surface. The reaction was listed by rule, so the same pair may react faster in another way, and its molecules may never have been made. Each is taken as a monomer, though some, such as BH3 and many of Al's, dimerise. Formulas show which atoms are joined, and no multiple bonds.", "method": {"program": "PySCF 2.15.1, in Gaussian basis sets with density fitting. Elements beyond Kr have scalar-relativistic core potentials, and lighter ones no relativity.", "search": "The learned potential OrbMol-v2 searched each molecule's shapes, conformers and spins. It sought the path from random guesses with the bonds half made, and by drawing the free molecules together, and followed each saddle down on both sides. Isomers of one complex are taken to interconvert freely.", "structures": "The lowest few forms of each molecule and the lowest path's saddles were relaxed in ωB97X-D3(BJ), in def2-TZVP with def2-SVP on C and H. So were that path's intermediates, and the reactants' complex and the deepest one where the potential binds them by over 34 kJ/mol, in one whole spin. That functional also gave the harmonic vibrations (by finite differences), the dipoles, the Mayer bond orders and the Hirshfeld charges, whose free atoms are spherical, spin-restricted Hartree–Fock ones.", "energies": "Single points on those structures in def2-TZVPD, with no counterpoise correction. ωB97M-V is the main method, and each molecule has the spin that is lowest in it. Open shells are unrestricted, and so is a singlet saddle, pair's complex or molecule with a partly filled d shell, where ωB97X-D3(BJ) finds that lower. Those states were tested for stability only in that functional, from which the others start. The d⁰ molecules of Cr, Ru and Os were tested too, unless a doubt says otherwise, but are taken as open shells only where all four functionals prefer that by 8 kJ/mol or more, since exact exchange favours it. Other singlet molecules are restricted and untested. r²SCAN has no exact exchange, and usually puts barriers too low. Spin–orbit coupling is left out, but for the levels of free O, OH and halogen atoms, which are from separate first-order PBE0 runs in our DFT code.", "thermal_terms": "Ideal gases at 1 bar, of rigid rotors with unscaled harmonic vibrations, each in one conformer. The entropy of modes under about 100 cm⁻¹ is damped by Grimme's formula. All the methods share these terms.", "rates": "Transition-state theory from the free reactants over each saddle, with Eckart's tunnelling. That is in series with their meeting, as hard spheres 5 Å across, and with the products' parting, by detailed balance with such a meeting (or for a single product, with its falling apart at kT/h). They're forward rates, in the limit of high pressure, with any complex in a steady state. An error of 10 kJ/mol changes one eightfold at 300 °C. The shared entropies' error can be tenfold too, and isn't in the spread."}, "known_errors": ["Against measurements on small molecules, ωB97M-V missed three of our five marks. Its reaction enthalpies are off by 7 kJ/mol on average (8%) in 27 cases with no transition metal, which passed, and by 20 (24%) in 14 with one, which missed. Its 16 rates of abstraction are off threefold on average, which passed. Its 12 other rates are off twentyfold, and their changes between like cases by 106%, which missed. The worst are its only two of transition metals: Ti(NMe2)4 with NH3 is ten million times too slow, for no known reason, and Fe(CO)4 with H2, which changes spin, 20,000 times too fast. Its 20 activation energies are off by 7 kJ/mol (42%), which missed. In that order CCSD(T), which lacks that Ti case, is off by 6%, 16%, elevenfold, eightfold and 21%. Four more cases have no calculated rate. Nearly all the rates are of silanes and germanes, and none is of Mo, W, Ru, Rh or Ir, nor of an exchange between centres, a silylation, an addition to an oxo or a transfer of O.", "In 47 random cases with a rate, most of them small, a separate search from other random starts gave one over ten times higher in 1 (2%), by 300,000 times, and over ten times lower in 2.", "DFT refines only the potential's lowest saddle for a stage, unless that fails. "], "molecules": {"RhH(PF3)4": {"spin": "singlet", "reacting_bonds": ["Rh–H 1.59 Å, order 0.77"], "charges_e": ["Rh -0.02"], "dipole_D": 0.47, "symmetry_number": 3}, "NH2": {"spin": "doublet", "dipole_D": 1.95, "symmetry_number": 2}, "Rh(PF3)4": {"spin": "doublet", "charges_e": ["Rh -0.02"], "dipole_D": 0.02, "symmetry_number": 3}, "NH3": {"spin": "singlet", "reacting_bonds": ["N–H 1.01 Å, order 1.00"], "charges_e": ["N -0.33"], "dipole_D": 1.7, "symmetry_number": 3}}, "reaction_enthalpy_at_298_K_kJ_mol": {"ωB97M-V": -128.6, "PW6B95-D3(BJ)": -135.2, "PBE0-D3(BJ)": -126.0, "r²SCAN-D4": -115.8, "range": "19.4 kJ/mol, 15% of their mean size", "signs": "agree"}, "of_which_zero_point_kJ_mol": 17.3, "reaction_entropy_at_298_K_J_mol_K": 16.8, "ωB97M-V_reaction_free_energy_at_1_bar_kJ_mol": {"100 °C": -134.7, "200 °C": -136.1, "300 °C": -137.3, "400 °C": -138.4}, "paths": [{"whole_spin": "doublet", "tries": 88, "path": "The lowest found. A lower one may exist.", "stages": [{"no_barrier": "On the potential the free reactants can fall together into the products' complex with no barrier. ωB97X-D3(BJ) single points at 18 places on that approach, from -3 to -181 kJ/mol over those molecules in their lowest spins, show none over 4 kJ/mol, though one between two of them wouldn't show, and that functional and basis tend to bind more than ωB97M-V does."}], "lowest_complexes_found": [{"what": "the products' complex", "enthalpy_over_the_free_reactants_at_298_K_kJ_mol": {"ωB97M-V": -170.9, "PW6B95-D3(BJ)": -178.1, "PBE0-D3(BJ)": -167.1, "r²SCAN-D4": -158.2, "range": "19.9 kJ/mol, 12% of their mean size", "signs": "agree"}, "entropy_at_298_K_J_mol_K": -110.7, "parting": ["Rh–H 3.19 Å, order 0.00"], "forming": ["N–H 1.01 Å, order 0.98"], "other_bonds_between_the_two": ["Rh–N 2.70 Å, order 0.17"], "charge_on_the_first_reactants_atoms_e": 0.0, "spin_on_them": 0.88}, {"what": "the reactants' complex", "enthalpy_over_the_free_reactants_at_298_K_kJ_mol": {"ωB97M-V": -6.4, "PW6B95-D3(BJ)": -7.3, "PBE0-D3(BJ)": -5.2, "r²SCAN-D4": -5.6, "range": "2.1 kJ/mol, of values near zero", "signs": "agree"}, "entropy_at_298_K_J_mol_K": -95.7, "parting": ["Rh–H 1.58 Å, order 0.79"], "forming": ["N–H 3.07 Å, order 0.00"], "charge_on_the_first_reactants_atoms_e": -0.05, "spin_on_them": 0.01}]}], "rates": {"no_saddle": "The methods enter only by the reaction's free energy, so their agreement says nothing of the rate's error.", "°C": [100, 200, 300, 400], "log10_rate_constant_cm3_per_molecule_and_s": {"hard spheres": [-9.3, -9.2, -9.2, -9.1]}, "ωB97M-V_log10_chance_per_collision": [0.0, 0.0, 0.0, 0.0], "ωB97M-V_limited_at_300_°C_by": "the reactants' meeting, so this is only a ceiling, and the need to line up can make the real rate far lower"}, "run_times": ["search over shapes, conformers and spins, with the learned potential OrbMol-v2, 4 runs (3 to 18 atoms): 9 to 80 s each on 4 vCPUs (AMD EPYC).", "ωB97X-D3(BJ) relaxations and vibrations, and single points in four functionals, in PySCF, 2 runs (17 to 18 atoms): 2,967 to 9,308 s each on 32 vCPUs (AMD EPYC).", "ωB97X-D3(BJ) relaxations and vibrations, and single points in four functionals, in PySCF, 2 runs (3 to 4 atoms): 12 to 16 s each on 4 vCPUs (AMD EPYC).", "search for a reaction's path, with the learned potential OrbMol-v2 (21 atoms): 300 s on 16 vCPUs (Intel Xeon).", "ωB97X-D3(BJ) single points along a path, in PySCF (21 atoms): 7,384 s on 32 vCPUs (AMD EPYC).", "ωB97X-D3(BJ) relaxation of a complex, its vibrations, and single points in four functionals, in PySCF, 2 runs (21 atoms): 11,772 to 28,195 s each on 32 vCPUs (AMD EPYC, Intel Xeon)."]}